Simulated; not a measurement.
{"property": "cleavage with guests", "host": "TaN", "host_structure": "WC-type", "plane": "(1 0 -1 0)", "guest": "B between sites", "coverage": "2.95 per nm², which is 1 in 4 of the plane's own cells", "series": ["The cleavage of WC-type TaN on (1 0 -1 0), with guests between sites, 1 in 4 cells", "The cleavage of WC-type TaN on (1 0 -1 0), with B between sites"], "definition": "The guests lie in an ordered sheet at the cut. The work of separation is the energy to part the crystal at a cut, per unit area, and so is the sum of the two new faces' energies. The rigid one moves the two sides apart with no atom relaxed, and the traction is its slope with the opening. The relaxed work's change for each guest is the guest's energy on the new face less that in the crystal, which is the segregation energy in Rice and Wang's theory of embrittlement. A negative one weakens the crystal. The number of guests is fixed, as in a fast fracture, and every cell is neutral. The relaxed work takes them from their lowest form in the crystal to their lowest on a face, and the rigid one parts the crystal as it has relaxed around them. The rigid values are those of one cut. The cut one layer further along, or one that leaves the guests on the other half, can be weaker. Other defects of the same atoms in the crystal, such as a guest on a host atom's site, with that atom pushed out, weren't searched, and may be lower. The z axis is the plane's normal, so a slab's upper face is (1 0 -1 0).", "method": "r²SCAN in VASP 6.6.1 (a patched build), on 40 sites that are 12.7 Å thick, in a cell of 5.87 × 6.47 Å at 63°, with about 12.5 Å of vacuum once they're apart. The learned potential PET-MAD ranked the plane's cuts, of which r²SCAN's lowest was taken, and searched the clean faces for a reconstruction in this cell. It then relaxed the guest from a grid over the faces and from just under them, and from the crystal's empty spheres near the cut, in 201 relaxations. r²SCAN relaxed the lowest forms, and every value and structure here is DFT's. In the crystal the plane's lattice and the cell's lean were held, and its height relaxed on the coarser mesh, so the traction at no opening isn't quite zero. The guest was given no moment of its own in its relaxations. In the guest's relaxations, the host's own atoms were given moments only on a face whose clean form has some. Proposed forms in which a layer peels off were left out, since in a metastable crystal they begin another phase. So were clean faces on which the search's heat or hard shakes had put an atom on another element's site, or sunk one metal below another, which takes diffusion. The slab's middle, with 8 of its atoms, was held as in the crystal. The rest was relaxed on 16 k-points, and the energy is on 48 k-points, with Methfessel–Paxton smearing of 0.2 eV and, where its faces differ, a dipole correction. A relaxation had that only if the slab has a gap and its two vacuum levels differ by over 1 eV. The closed cell has the same points in the plane, and its cut was opened by lengthening its third vector, with fewer points along that as it opens, which can move the curve's tail by up to 3% of the work. All values are from plane waves to 600 eV and the PAW datasets Ta_sv_GW, N_GW_new and B_GW. Stresses were corrected for the basis's Pulay stress. Moments, parallel on each face, were tried on any d elements among the atoms that lose bonds, and then also on any C or N that loses about three or more. A magnetic state is given if it's over 4 meV lower, so where moments are just setting in, a traction can be too high by a few per cent of the peak. PBEsol, RPBE and r²SCAN+rVV10 repeated the key energies, and the traction at r²SCAN's peak, as single points on its structures, strained to their own lattices, but for r²SCAN+rVV10, which is on r²SCAN's. The other functionals had the starting moments of r²SCAN's magnetic states, and tried no others. Bader's charges are from critic2. Neighbours are listed out to 2.72 Å, or to 1.22 times the nearest one's distance if that is more, and gaps are those on the k-mesh. There is no spin–orbit coupling, zero-point motion or temperature.", "known_errors": "Values of this sort haven't been checked against measurements. In a few tests, a finer k-mesh, a thicker slab or single points in a second code, our DFT code, moved a guest's change in the relaxed work by about 0.01 eV, or under 1% of its cell's work. A harder search of 9 random cases moved none by over 0.01 eV. Those forms are included, but a face, or a guest on a site, may have a lower one too. The changes in the rigid work and the traction depend far more on the guest's form, and on how it lies to the cut: with N in AlN, two equally low forms give the first as 0.0 and −1.0 eV. ", "doubts": ["Some of these results are doubtful; see the notes after them."], "change_in_the_relaxed_work_eV_per_guest": {"r2SCAN": -3.05, "PBEsol": -2.69, "RPBE": -2.61, "r2SCAN+rVV10": -3.05}, "agreement_on_that_change": "The methods agree on the sign. They span 0.44 eV, or 15% of their mean size.", "change_in_the_relaxed_work_percent": {"r2SCAN": -34.6, "PBEsol": -30.5, "RPBE": -41.5, "r2SCAN+rVV10": -29.2}, "change_in_the_rigid_work_eV_per_guest": {"r2SCAN": null, "PBEsol": -1.77, "RPBE": -1.77, "r2SCAN+rVV10": null}, "change_in_the_peak_traction_percent": {"r2SCAN": -6.1, "PBEsol": -5.1, "RPBE": -5.0, "r2SCAN+rVV10": -6.2}, "agreement_on_the_traction's_change": "The methods agree on the sign. They span 1.2 percentage points, or 21% of their mean size.", "relaxed_work_of_separation_J_per_m2": {"with_guests": {"r2SCAN": 2.73, "PBEsol": 2.92, "RPBE": 1.704, "r2SCAN+rVV10": 3.49}, "clean": {"r2SCAN": 4.17, "PBEsol": 4.2, "RPBE": 2.92, "r2SCAN+rVV10": 4.94}}, "peak_traction_GPa": {"with_guests": {"r2SCAN": 59.1, "PBEsol": 59.8, "RPBE": 52.5, "r2SCAN+rVV10": 61.0}, "clean": {"r2SCAN": 62.9, "PBEsol": 63.0, "RPBE": 55.3, "r2SCAN+rVV10": 65.0}}, "cut": {"bonds_broken_in_the_cell": "8 Ta–N of 2.23 Å", "outermost_atoms": "4 N on the upper face and 4 Ta on the lower", "gap_between_its_atomic_planes_ang": 1.7}, "perfect_crystal_r2SCAN": {"space_group": "P-6m2 (187)", "conventional_cell_to_which_the_indices_refer": {"a_ang": 2.936, "c_ang": 2.885, "gamma": 120.0}, "atoms": [{"element": "Ta", "neighbours_ang": "6 N at 2.226", "bader_charge_e": 1.64}, {"element": "N", "neighbours_ang": "6 Ta at 2.226", "bader_charge_e": -1.64}]}, "guest_in_the_crystal_r2SCAN": {"distance_from_the_cut's_middle_ang": 0.43, "neighbours_ang": "1 N at 1.322, 2 Ta at 2.083, 4 Ta at 2.519, 2 N at 2.693", "bader_charge_e": 0.26, "expansion_along_the_normal_ang": 0.29, "starts_on_the_coarser_mesh": [{"start": "one of the search's", "ended": "as the one given"}, {"start": "one of the search's", "energy_eV": 0.49, "distance_from_the_cut's_middle_ang": 1.18, "neighbours_ang": "1 N at 1.325, 2 Ta at 2.071, 2 Ta at 2.253, 1 N at 2.493, 1 N at 2.638"}, {"start": "a shake of the best", "energy_eV": 0.0}], "structure": {"cell_ang": [[0.0, -5.872, 0.0], [5.769, -2.936, 0.0], [0.0, -1.468, 13.001]], "atoms_ang": ["Ta -0.024 -1.446 0.898", "N -1.479 0.022 1.810", "Ta -0.035 -2.906 3.539", "N -1.481 -1.446 4.384", "Ta -0.037 -4.383 6.083", "N -1.483 -2.914 6.937", "Ta -0.030 -5.850 8.624", "N -1.479 -4.382 9.511", "Ta -0.061 -7.342 11.214", "N -1.490 -5.850 12.146", "Ta 2.835 -1.446 0.898", "N 1.405 0.008 1.865", "Ta 2.846 -2.906 3.539", "N 1.405 -1.446 4.392", "Ta 2.848 -4.383 6.083", "N 1.405 -2.914 6.929", "Ta 2.841 -5.850 8.624", "N 1.405 -4.334 9.420", "Ta 2.872 -7.342 11.214", "N 1.405 -5.850 11.295", "Ta 5.679 -1.445 1.068", "N 4.290 0.022 1.810", "Ta 5.734 -2.921 3.539", "N 4.291 -1.446 4.384", "Ta 5.731 -4.381 6.084", "N 4.294 -2.914 6.937", "Ta 5.730 -5.851 8.628", "N 4.290 -4.382 9.511", "Ta 5.708 -7.294 11.214", "N 4.301 -5.850 12.146", "Ta 8.670 -1.445 1.068", "N 7.175 0.036 1.866", "Ta 8.615 -2.921 3.539", "N 7.175 -1.446 4.393", "Ta 8.618 -4.381 6.084", "N 7.175 -2.914 6.926", "Ta 8.619 -5.851 8.628", "N 7.175 -4.431 9.419", "Ta 8.641 -7.294 11.214", "N 7.175 -5.851 12.068", "B 1.405 -4.386 -0.383"]}}, "guest_on_a_face_r2SCAN": {"face": "lower", "height_over_the_host's_outermost_atom_ang": -1.54, "neighbours_ang": "1 N at 1.561, 1 Ta at 2.101, 1 Ta at 2.159, 2 Ta at 2.360, 1 Ta at 2.485, 1 Ta at 2.630, 1 N at 2.696", "bader_charge_e": -0.59, "work_function_eV": {"upper_face": 5.45, "lower_face": 4.04}, "starts_on_the_coarser_mesh": [{"start": "one of the search's", "ended": "as the one given"}, {"start": "one of the search's", "energy_eV": 0.0}, {"start": "a shake of the best", "energy_eV": 0.0}], "structure": {"cell_ang": [[0.0, -5.872, 0.0], [5.769, -2.936, 0.0], [0.0, 0.0, 23.5]], "atoms_ang": ["Ta 1.978 -0.818 6.013", "N 0.456 0.621 5.631", "Ta -0.058 -3.003 8.913", "N -1.441 -1.443 9.616", "Ta 0.000 -4.404 11.335", "N -1.442 -2.936 12.183", "Ta 0.000 -5.872 13.889", "N -1.442 -4.404 14.725", "Ta 0.000 -7.338 16.486", "N -1.443 -5.871 17.086", "Ta 4.810 -0.836 6.336", "N 3.387 0.651 5.726", "Ta 2.874 -2.856 8.733", "N 1.474 -1.441 9.657", "Ta 2.885 -4.404 11.335", "N 1.442 -2.936 12.183", "Ta 2.885 -5.871 13.892", "N 1.442 -4.403 14.725", "Ta 2.885 -7.338 16.487", "N 1.442 -5.871 17.086", "Ta 7.678 -0.903 6.216", "N 6.226 0.611 5.639", "Ta 5.817 -2.961 8.690", "N 4.304 -1.503 9.639", "Ta 5.769 -4.404 11.335", "N 4.327 -2.936 12.183", "Ta 5.769 -5.872 13.892", "N 4.327 -4.403 14.725", "Ta 5.769 -7.339 16.486", "N 4.327 -5.871 17.086", "Ta 10.542 -0.782 6.095", "N 9.131 0.594 5.633", "Ta 8.674 -2.888 8.731", "N 7.219 -1.447 9.635", "Ta 8.654 -4.404 11.335", "N 7.211 -2.936 12.183", "Ta 8.654 -5.873 13.891", "N 7.211 -4.403 14.724", "Ta 8.654 -7.339 16.487", "N 7.211 -5.871 17.086", "B 6.430 -5.016 7.167"]}}, "clean_slab_r2SCAN": {"work_function_eV": {"upper_face": 5.45, "lower_face": 3.86}, "largest_move_from_the_crystal's_sites_ang": 1.84}, "rigid_opening_with_guests_r2SCAN": {"columns": ["opening_ang", "energy_J_per_m2", "traction_GPa", "largest_moment_muB"], "rows": ["0 | 0.0 | 0.31 | –", "0.25 | 0.814 | 52.5 | –", "0.45 | 1.961 | 59.1 | –", "0.65 | 3.089 | 53.0 | –", "0.9 | 4.237 | 36.4 | 0.2", "1.4 | 5.295 | 11.4 | 0.5", "2.2 | 5.709 | 2.06 | 0.47", "apart | 5.867 | – | 0.45"]}, "rigid_opening_clean_r2SCAN": {"columns": ["opening_ang", "energy_J_per_m2", "traction_GPa", "largest_moment_muB"], "rows": ["0 | 0.0 | 0.01 | –", "0.25 | 0.727 | 50.0 | –", "0.45 | 1.879 | 62.3 | –", "0.51 | 2.256 | 62.9 | –", "0.65 | 3.128 | 60.9 | –", "0.9 | 4.535 | 50.7 | –", "1.4 | 6.119 | 12.6 | 0.72", "2.2 | 6.695 | 3.99 | 0.78", "apart | 6.938 | – | 0.2"]}, "notes_on_the_results": {"doubts": ["From either of two starts, a single point for PBEsol's value kept under half the moments of the state that it repeats, so it may be another magnetic state's.", "From either of two starts, a single point for RPBE's value kept under half the moments of the state that it repeats, so it may be another magnetic state's.", "r²SCAN gave the host's atoms at the faces moments of up to 0.45 μB, though the crystal isn't a magnet. It tends to overstate metals' magnetism.", "Even in the plane's own cell, the clean faces are a reconstruction that the search found, and which may need heat to form. Relaxed as they were cut, their work without spin is 1.98 J/m², or 48%, higher.", "In r²SCAN, with or without rVV10, the rigid cut's Ta face has several magnetic orders, and the cuts with and without the guest needn't be in the same one, so those two changes in the rigid work aren't given."]}, "run_times": ["r²SCAN relaxation of the crystal, in VASP (2 atoms): 229 s on 16 vCPUs (AMD EPYC).", "a search of cuts and their faces on the learned potential PET-MAD (10 atoms): 109 s on 16 vCPUs (AMD EPYC).", "r²SCAN relaxation of a slab, in VASP, 2 runs (10 atoms): 263 to 290 s each on 16 vCPUs (AMD EPYC).", "r²SCAN trial of moments, in VASP (10 atoms): 219 s on 16 vCPUs (AMD EPYC).", "r²SCAN relaxation of a slab, from a shake, in VASP (10 atoms): 478 s on 16 vCPUs (AMD EPYC).", "a search of faces in a wider cell on the learned potential PET-MAD (40 atoms): 562 s on 16 vCPUs (AMD EPYC).", "r²SCAN relaxation of a slab, in VASP, 5 runs (40 to 41 atoms): 622 to 6,577 s each on 32 vCPUs (AMD EPYC).", "r²SCAN trial of moments, in VASP (40 atoms): 1,871 s on 32 vCPUs (Intel Xeon).", "r²SCAN relaxation of a slab, from a shake, in VASP, 2 runs (40 to 41 atoms): 2,639 to 3,118 s each on 32 vCPUs (AMD EPYC).", "a search of a guest's sites on the learned potential PET-MAD (40 atoms): 174 s on 16 vCPUs (AMD EPYC).", "r²SCAN single point of the closed cell, in VASP, 3 runs (40 to 41 atoms): 424 to 1,306 s each on 32 vCPUs (AMD EPYC).", "r²SCAN single point of a slab, in VASP, 4 runs (40 to 41 atoms): 1,451 to 6,333 s each on 32 vCPUs (AMD EPYC, Intel Xeon).", "r²SCAN single point of a partly opened cut, in VASP, 13 runs (40 to 41 atoms): 769 to 4,735 s each on 32 vCPUs (AMD EPYC, Intel Xeon).", "PBEsol relaxation of the crystal, in VASP (2 atoms): 56 s on 16 vCPUs (AMD EPYC).", "PBEsol single point of the closed cell, in VASP, 2 runs (40 to 41 atoms): 699 to 867 s each on 32 vCPUs (AMD EPYC, Intel Xeon).", "PBEsol single point of a slab, in VASP, 6 runs (40 to 41 atoms): 795 to 2,892 s each on 32 vCPUs (AMD EPYC, Intel Xeon).", "PBEsol single point of a partly opened cut, in VASP, 2 runs (40 to 41 atoms): 984 to 987 s each on 32 vCPUs (AMD EPYC).", "RPBE relaxation of the crystal, in VASP (2 atoms): 53 s on 16 vCPUs (AMD EPYC).", "RPBE single point of the closed cell, in VASP, 2 runs (40 to 41 atoms): 761 to 869 s each on 32 vCPUs (AMD EPYC).", "RPBE single point of a slab, in VASP, 5 runs (40 to 41 atoms): 1,080 to 4,256 s each on 32 vCPUs (AMD EPYC, Intel Xeon).", "RPBE single point of a partly opened cut, in VASP, 2 runs (40 to 41 atoms): 906 to 1,045 s each on 32 vCPUs (AMD EPYC, Intel Xeon).", "r²SCAN+rVV10 single point of the closed cell, in VASP, 2 runs (40 to 41 atoms): 708 to 1,363 s each on 32 vCPUs (AMD EPYC, Intel Xeon).", "r²SCAN+rVV10 single point of a slab, in VASP, 4 runs (40 to 41 atoms): 2,311 to 4,298 s each on 32 vCPUs (AMD EPYC, Intel Xeon).", "r²SCAN+rVV10 single point of a partly opened cut, in VASP, 2 runs (40 to 41 atoms): 1,014 to 1,270 s each on 32 vCPUs (AMD EPYC, Intel Xeon).", "a search of a guest's sites under the faces on the learned potential PET-MAD (40 atoms): 46 s on 16 vCPUs (AMD EPYC).", "a search of a guest's sites in the crystal on the learned potential PET-MAD (40 atoms): 140 s on 16 vCPUs (Intel Xeon).", "r²SCAN relaxation of the crystal with its guest, in VASP, 2 runs (41 atoms): 1,170 to 2,204 s each on 32 vCPUs (AMD EPYC).", "r²SCAN relaxation of the crystal with its guest, from a shake, in VASP (41 atoms): 3,426 s on 32 vCPUs (AMD EPYC)."]}